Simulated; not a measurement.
{"series": "Single impacts of H at 5 eV on a free monolayer of h-BN, along the normal", "what_changes": "the aim", "about": "These values are gathered from the members' own records, and the series may have further members that aren't given here. A pair of members is compared in the methods that have both. The methods disagree on it if two put it in opposite orders, each by more than any stated margin, and it's otherwise too close to tell if one is within that margin. Signs are counted likewise. A percentage is null where the mean size is within the margin. Agreement between methods doesn't show that they're right.", "quantities": [{"quantity": "the share of its energy that the projectile takes away, in %", "methods_and_checks": ["Each value is from one trajectory of a neutral atom into a slab at rest, by Born–Oppenheimer dynamics in VASP in the functional that is named. It hasn't been checked against measurements. The periodic cells are small, which can change what leaves and the damage. Such cells were tested against much larger ones with Ar, on a learned potential. Where either cell lost an atom off its top, both lost as many in about 70%. The counts of broken bonds differed by 28% of their mean. Bonds are judged by distance."], "members": [{"member": "a point 0.1 Å from the highest B atom", "note": "In r²SCAN: The H is reflected, and keeps 4.27 eV (85.4% of its energy). Nothing else leaves within 77 fs. No bond is left broken or new.", "r²SCAN": 85.4}, {"member": "point 1 of an evenly scattered sequence", "note": "In r²SCAN: The H is reflected, and keeps 3.38 eV (67.6% of its energy). Nothing else leaves within 81 fs. No bond is left broken or new.", "r²SCAN": 67.6}]}, {"quantity": "the projectile's greatest depth beneath the host's highest atom, in Å", "methods_and_checks": ["Each value is from one trajectory of a neutral atom into a slab at rest, by Born–Oppenheimer dynamics in VASP in the functional that is named. It hasn't been checked against measurements."], "members": [{"member": "a point 0.1 Å from the highest B atom", "r²SCAN": -0.82}, {"member": "point 1 of an evenly scattered sequence", "r²SCAN": -0.63}]}, {"quantity": "the greatest kinetic energy of any of the slab's atoms, in eV", "methods_and_checks": ["Each value is from one trajectory of a neutral atom into a slab at rest, by Born–Oppenheimer dynamics in VASP in the functional that is named. It hasn't been checked against measurements."], "members": [{"member": "a point 0.1 Å from the highest B atom", "r²SCAN": 0.55}, {"member": "point 1 of an evenly scattered sequence", "r²SCAN": 0.5}]}, {"quantity": "the potential energy at the step with the greatest force on the projectile, in eV", "methods_and_checks": ["Single points in VASP on structures from one r²SCAN trajectory for each member, counted from the slab at rest and the projectile far away. All the methods share those structures, and what an impact leaves is partly chance, so their agreement doesn't make a jump between members a trend. No such energy has been checked against a measurement."], "members": [{"member": "a point 0.1 Å from the highest B atom", "r²SCAN": 4.79, "r²SCAN+rVV10": 4.77, "PBEsol": 4.53, "RPBE": 4.84}, {"member": "point 1 of an evenly scattered sequence", "r²SCAN": 4.53, "r²SCAN+rVV10": 4.51, "PBEsol": 4.23, "RPBE": 4.62}], "agreement": {"margin": 0.2, "all methods": {"on_each_member's_sign": {"agree": 2, "disagree": 0}, "on_each_pair's_order": {"agree": 1, "disagree": 0}}, "r²SCAN+rVV10 against r²SCAN": {"on_each_member's_sign": {"agree": 2, "disagree": 0}, "on_each_pair's_order": {"agree": 1, "disagree": 0}, "mean_difference": -0.02, "mean_absolute_difference_as_percent_of_the_mean_size": 0.4, "mean_absolute_difference_in_changes_between_members_as_percent_of_their_mean_size": 0.0}, "PBEsol against r²SCAN": {"on_each_member's_sign": {"agree": 2, "disagree": 0}, "on_each_pair's_order": {"agree": 1, "disagree": 0}, "mean_difference": -0.28, "mean_absolute_difference_as_percent_of_the_mean_size": 6.0, "mean_absolute_difference_in_changes_between_members_as_percent_of_their_mean_size": 15.4}, "RPBE against r²SCAN": {"on_each_member's_sign": {"agree": 2, "disagree": 0}, "on_each_pair's_order": {"agree": 1, "disagree": 0}, "mean_difference": 0.07, "mean_absolute_difference_as_percent_of_the_mean_size": 1.5, "mean_absolute_difference_in_changes_between_members_as_percent_of_their_mean_size": 15.4}}}]}